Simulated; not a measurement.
{"material": "I4/mmm HfH₂(101) on P6₃mc ZnO(11-20)", "family": "metals on semiconductors and insulators", "design": {"substrate": "ZnO", "film": "HfH2", "fit": 1}, "method": "One abrupt interface between two stoichiometric slabs in vacuum, at 0 K, with the film strained to the substrate. Indices are on the axes of each space group's standard setting. Each crystal was relaxed beforehand in r²SCAN+rVV10 in VASP. The learned potential PET-MAD ranked its faces and endings, and with D3 chose the arrangement, and but for magnetic metals and some other magnets set the film's thinning and inner displacements and each slab's far face, which DFT holds as they are. r²SCAN+rVV10 in our DFT code (PAW, 480 eV, dipole correction) relaxed up to 6 Å on each side of the interface, and the same atoms of each slab alone, for up to three pairs of endings. The values are those of the pair with the highest work of separation less the cost of its two cuts, which is the potential's less what the bare slabs gain in DFT. Band edges are those of the unstrained bulk crystals in HSE06, plus any spin–orbit shift from r²SCAN in VASP, lined up by the atoms' potentials in each slab's middle, and followed to the interface along any field there.", "check_against_measurements": {"summary": "The barriers were compared with published measurements on 249 pairs, whatever face was measured and with a pair's two barriers related by its measured gap, and were 0.45 eV off for electrons and 0.53 for holes (root mean square), with the largest misses on wide gaps. Their differences between two substrates under one metal beat predicting none, though for electrons only narrowly without the gaps of over 5 eV, but those between two metals on one substrate didn't: they were 0.44 eV off against 0.38, though 70% of those measured at 0.2 eV or more had the right sign. The works were compared with those of 62 pairs, mostly from liquid drops on ceramics or glass and then raised by 28% (the median by which the solid metals' calculated surface energies exceed their liquids' measured surface tensions), and were 0.76 J/m² too high on average, most of all on nitrides, SiC and diamond, and their differences were worse than predicting none (1.04 against 0.54 J/m²). The dipole is unchecked. Where two metals' barriers were calculated to differ by 0.65 eV or more, the measured difference was typically a third of that, so a ranking of metals is the calculation's, and may not hold in real contacts. The 25 electron barriers that were calculated at 0.6 eV or less, with 1.5 eV or more for holes, were 0.5 eV too low on average. About a fifth of the library was added after this comparison: most of its magnets, ordered alloys and semimetals, every crystal of over 24 atoms, and those with Pr, Nd or a noble gas. Eleven electron barriers with those metals, seven of them Cr's, were then 0.77 eV off, or 0.43 without Cr on BN, which was 2.2 eV too low. Three more were stopped unfinished.", "properties": {"electron barrier": {"bar": "missed, with an error in a change of substrate of 0.63 eV, against a bar of 0.40 and 1.31 for predicting no change", "least_change_taken_as_resolved": "0.65 eV"}, "hole barrier": {"bar": "missed, with an error in a change of substrate of 0.80 eV, against a bar of 0.40 and 1.71 for predicting no change", "least_change_taken_as_resolved": "0.8 eV"}}, "failed": {"a barrier's change between two metals on one substrate": "an error of 0.44 eV, against a bar of 0.40 and 0.38 for predicting no change", "work of separation": "an error in a change of 1.04 J/m², against a bar of 0.45 and 0.54 for predicting no change"}}, "known_limit": "Against measurements of liquid metals on crystals with a gap, this method's works of separation did worse than predicting no change. They are those of ideal, clean faces, and can be many times the measured ones, above all on diamond, SiC and nitrides.", "warnings": ["Nothing tests how far the two crystals would react in time, or whether this interface could be grown. Other faces, endings or oxygen contents can give very different values."], "caution": "Some of these results are doubtful; see the notes after them.", "substrate": {"formula": "ZnO", "space_group": "P6_3mc", "lattice_lengths_A": [3.232, 3.232, 5.202], "face": "(11-20)", "cells_in_the_ending": 1, "outer_planes_before_relaxing": "Zn₂O₂, Zn₂O₂ at 1.6 Å", "on_the_relaxed_bare_face": "each element's outermost atom lies at a depth of 0.0 Å for O and 0.2 Å for Zn", "hse06_gap_eV": 2.52, "r2scan_rvv10_gap_without_spin_orbit_coupling_eV": 1.19, "spin_orbit_coupling_included": true, "bare_ionisation_energy_eV": 7.15, "bare_electron_affinity_eV": 4.62}, "film": {"formula": "HfH2", "space_group": "I4/mmm", "lattice_lengths_A": [3.45, 3.45, 4.309], "face": "(101)", "cells_in_the_ending": 1, "outer_planes_before_relaxing": "H, Hf at 0.7 Å, H at 1.3 Å, H at 2.7 Å", "on_the_relaxed_bare_face": "each element's outermost atom lies at a depth of 0.0 Å for H and 0.8 Å for Hf", "note": "The lattice lengths are the unstrained crystal's, and the bare levels the strained film's.", "bare_work_function_eV": 3.75}, "fit": "6 cells of HfH₂(101) on 2 of ZnO(11-20), with [10-1] along [1-100], in 58.2 Å² and 184 atoms; the film is strained by +1.4% and +0.5% in the plane and −0.8% along its normal", "values": {"electron_barrier_eV": -0.02, "hole_barrier_eV": 2.54, "work_of_separation_J_per_m2": 1.87, "shortest_distance_across_A": 1.97, "interface_dipole_eV": -0.86}, "standard_errors": {"electron_barrier_eV": 0.2, "hole_barrier_eV": 0.2, "interface_dipole_eV": 0.2}, "definitions": {"electron_barrier_eV": "The substrate's conduction edge less the Fermi level.", "hole_barrier_eV": "The Fermi level less the substrate's valence edge.", "work_of_separation_J_per_m2": "The energy to part the interface into two relaxed slabs, with the film still strained.", "shortest_distance_across_A": "The shortest distance between an atom of the substrate and one of the film.", "interface_dipole_eV": "How far joining raises the film's levels against the substrate's, from where a common vacuum level puts them.", "standard_errors": "Rough allowances for tied endings, a field in a slab, charge in r²SCAN's bands or a semimetal's gap on the k-mesh. They aren't statistical, and leave out the method's own error."}, "search": ["the learned potential PET-MAD, with D3's dispersion, relaxed 32 placings, and has a work of separation of 1.98 J/m² for this one", "ZnO ends, before relaxing and in one cell of its face, in Zn₂O₂, Zn₂O₂ at 1.6 Å", "HfH₂ ends, before relaxing and in one cell of its face, in H, Hf at 0.7 Å, H at 1.3 Å, H at 2.7 Å"], "other_endings": [], "bonding": "shortest distance across 1.97 Å (Hf–O, the film's atom first); contacts within 1.17 times their covalent radii and 0.7 Å of both atoms' shortest: Hf–O 6.9 per nm² at 1.97–2.17 Å, Hf–Zn 5.2 per nm² at 2.63–2.87 Å", "structure": {"cell_A": [[0.0, 5.598, 0.0], [-10.404, 0.0, 0.0], [0.0, 0.0, 46.08]], "symbols": "Zn Zn O O Zn Zn O O Zn Zn O O Zn Zn O O Zn Zn O O Zn Zn O O Zn Zn O O Zn Zn O O Zn Zn O O Zn Zn O O Zn Zn O O Zn Zn O O Zn Zn O O Zn Zn O O Zn Zn O O Zn Zn O O Zn Zn O O Zn Zn O O Zn Zn O O Zn Zn O O Zn Zn O O Zn Zn O O Zn Zn O O Zn Zn O O Zn Zn O O Zn Zn O O Zn Zn O O Zn Zn O O H Hf H H Hf H H Hf H H Hf H H Hf H H Hf H H Hf H H Hf H H Hf H H Hf H H Hf H H Hf H H Hf H H Hf H H Hf H H Hf H H Hf H H Hf H H Hf H H Hf H H Hf H H Hf H H Hf H H Hf H", "substrate_atoms": 112, "positions_from_the_learned_potential_A": [[-5.34, 0.71, 7.15], [-2.74, 4.9, 7.15], [-1.96, 0.98, 6.9], [-4.56, 4.63, 6.91], [-5.2, 3.69, 8.47], [-2.6, 1.91, 8.47], [-1.97, 3.76, 8.52], [-4.57, 1.84, 8.52], [-5.21, 0.92, 10.15], [-2.61, 4.68, 10.16], [-1.98, 0.95, 10.12], [-4.58, 4.65, 10.12], [-5.2, 3.73, 11.74], [-2.6, 1.87, 11.74], [-1.97, 3.73, 11.74], [-4.57, 1.87, 11.74], [-5.2, 0.93, 13.36], [-2.6, 4.66, 13.36], [-1.97, 0.93, 13.36], [-4.57, 4.66, 13.36], [-5.2, 3.73, 14.98], [-2.6, 1.87, 14.98], [-1.97, 3.73, 14.98], [-4.57, 1.87, 14.98], [-5.2, 0.93, 16.59], [-2.6, 4.66, 16.59], [-1.97, 0.93, 16.59], [-4.57, 4.66, 16.59], [-5.2, 3.73, 18.21], [-2.6, 1.87, 18.21], [-1.97, 3.73, 18.21], [-4.57, 1.87, 18.21], [-5.2, 0.93, 19.82], [-2.6, 4.66, 19.82], [-1.97, 0.93, 19.82], [-4.57, 4.66, 19.82], [-5.2, 3.73, 21.44], [-2.6, 1.87, 21.44], [-1.97, 3.73, 21.44], [-4.57, 1.87, 21.44], [-5.2, 0.93, 23.0], [-2.58, 4.66, 23.06], [-1.97, 0.94, 23.1], [-4.55, 4.69, 23.0], [-5.27, 3.72, 24.52], [-2.51, 1.86, 24.73], [-1.98, 3.76, 24.75], [-4.49, 1.94, 24.56], [-5.22, 0.97, 25.99], [-2.68, 4.68, 26.3], [-2.0, 0.96, 26.46], [-4.63, 4.74, 26.01], [-5.12, 4.47, 27.88], [-2.92, 1.7, 28.05], [-3.23, 3.72, 28.02], [-4.98, 1.03, 27.99], [-0.14, 0.71, 7.15], [-7.94, 4.9, 7.15], [-7.16, 0.98, 6.9], [-9.76, 4.63, 6.91], [-0.0, 3.69, 8.47], [-7.8, 1.91, 8.47], [-7.17, 3.76, 8.52], [-9.77, 1.84, 8.52], [-0.01, 0.92, 10.15], [-7.81, 4.68, 10.16], [-7.19, 0.95, 10.12], [-9.79, 4.65, 10.12], [-10.4, 3.73, 11.74], [-7.8, 1.87, 11.74], [-7.18, 3.73, 11.74], [-9.78, 1.87, 11.74], [-10.4, 0.93, 13.36], [-7.8, 4.66, 13.36], [-7.18, 0.93, 13.36], [-9.78, 4.66, 13.36], [-10.4, 3.73, 14.98], [-7.8, 1.87, 14.98], [-7.18, 3.73, 14.98], [-9.78, 1.87, 14.98], [-10.4, 0.93, 16.59], [-7.8, 4.66, 16.59], [-7.18, 0.93, 16.59], [-9.78, 4.66, 16.59], [-10.4, 3.73, 18.21], [-7.8, 1.87, 18.21], [-7.18, 3.73, 18.21], [-9.78, 1.87, 18.21], [-10.4, 0.93, 19.82], [-7.8, 4.66, 19.82], [-7.18, 0.93, 19.82], [-9.78, 4.66, 19.82], [-10.4, 3.73, 21.44], [-7.8, 1.87, 21.44], [-7.18, 3.73, 21.44], [-9.78, 1.87, 21.44], [-0.0, 0.94, 23.06], [-7.82, 4.67, 23.02], [-7.18, 0.93, 23.06], [-9.8, 4.67, 23.07], [-0.01, 3.72, 24.65], [-7.91, 1.88, 24.61], [-7.23, 3.72, 24.65], [-9.87, 1.83, 24.78], [-10.36, 0.94, 26.48], [-7.78, 4.7, 26.26], [-7.15, 0.94, 26.14], [-9.75, 4.65, 26.23], [-10.26, 3.92, 27.9], [-7.25, 1.84, 27.85], [-7.01, 3.8, 27.88], [-9.17, 1.21, 28.06], [-1.79, 3.92, 39.18], [-1.79, 0.23, 38.38], [-1.8, 2.19, 37.73], [-1.8, 0.51, 36.38], [-1.8, 2.45, 35.66], [-1.8, 4.39, 35.01], [-1.81, 2.61, 33.66], [-1.84, 4.53, 33.06], [-1.82, 0.88, 32.48], [-1.82, 4.66, 31.03], [-0.04, 3.84, 30.5], [-1.61, 2.84, 29.78], [-3.53, 1.12, 39.18], [-3.53, 3.03, 38.38], [-3.53, 4.99, 37.73], [-3.53, 3.31, 36.38], [-3.54, 5.25, 35.66], [-3.54, 1.59, 35.01], [-3.57, 5.44, 33.64], [-3.58, 1.78, 32.99], [-3.54, 3.69, 32.29], [-3.56, 1.88, 30.98], [-1.78, 1.01, 30.52], [-3.35, 0.09, 29.73], [-5.26, 3.92, 39.18], [-5.26, 0.23, 38.38], [-5.26, 2.19, 37.73], [-5.27, 0.51, 36.38], [-5.27, 2.45, 35.66], [-5.27, 4.39, 35.01], [-5.29, 2.67, 33.62], [-5.28, 4.59, 32.92], [-5.27, 0.9, 32.23], [-5.23, 4.65, 30.89], [-3.44, 3.74, 30.09], [-5.22, 2.91, 29.64], [-6.99, 1.12, 39.18], [-6.99, 3.03, 38.38], [-7.0, 4.99, 37.73], [-7.0, 3.31, 36.38], [-7.01, 5.25, 35.66], [-7.0, 1.59, 35.01], [-6.97, 5.47, 33.62], [-6.99, 1.79, 32.91], [-7.0, 3.71, 32.21], [-7.0, 1.86, 30.88], [-5.24, 0.95, 30.03], [-7.02, 0.13, 29.54], [-8.73, 3.92, 39.18], [-8.73, 0.23, 38.38], [-8.73, 2.19, 37.73], [-8.73, 0.51, 36.38], [-8.74, 2.45, 35.66], [-8.74, 4.39, 35.01], [-8.7, 2.66, 33.64], [-8.69, 4.6, 32.98], [-8.72, 0.9, 32.27], [-8.68, 4.75, 30.92], [-6.97, 3.78, 30.06], [-8.83, 3.02, 29.69], [-0.06, 1.12, 39.18], [-0.06, 3.03, 38.38], [-0.06, 4.99, 37.73], [-0.06, 3.31, 36.38], [-0.07, 5.25, 35.66], [-0.07, 1.59, 35.01], [-0.06, 5.41, 33.66], [-0.02, 1.74, 33.05], [-0.06, 3.68, 32.49], [-0.01, 1.88, 31.01], [-8.79, 1.02, 30.0], [-0.22, 0.04, 29.71]], "relaxed_positions_A": [[-5.34, 0.71, 7.15], [-2.74, 4.9, 7.15], [-1.96, 0.98, 6.9], [-4.56, 4.63, 6.91], [-5.2, 3.69, 8.47], [-2.6, 1.91, 8.47], [-1.97, 3.76, 8.52], [-4.57, 1.84, 8.52], [-5.21, 0.92, 10.15], [-2.61, 4.68, 10.16], [-1.98, 0.95, 10.12], [-4.58, 4.65, 10.12], [-5.2, 3.73, 11.74], [-2.6, 1.87, 11.74], [-1.97, 3.73, 11.74], [-4.57, 1.87, 11.74], [-5.2, 0.93, 13.36], [-2.6, 4.66, 13.36], [-1.97, 0.93, 13.36], [-4.57, 4.66, 13.36], [-5.2, 3.73, 14.98], [-2.6, 1.87, 14.98], [-1.97, 3.73, 14.98], [-4.57, 1.87, 14.98], [-5.2, 0.93, 16.59], [-2.6, 4.66, 16.59], [-1.97, 0.93, 16.59], [-4.57, 4.66, 16.59], [-5.2, 3.73, 18.21], [-2.6, 1.87, 18.21], [-1.97, 3.73, 18.21], [-4.57, 1.87, 18.21], [-5.2, 0.93, 19.82], [-2.6, 4.66, 19.82], [-1.97, 0.93, 19.82], [-4.57, 4.66, 19.82], [-5.2, 3.73, 21.44], [-2.6, 1.87, 21.44], [-1.97, 3.73, 21.44], [-4.57, 1.87, 21.44], [-5.21, 0.93, 23.02], [-2.59, 4.66, 23.08], [-1.98, 0.95, 23.09], [-4.56, 4.69, 23.0], [-5.26, 3.72, 24.54], [-2.51, 1.87, 24.74], [-1.98, 3.77, 24.75], [-4.48, 1.93, 24.55], [-5.23, 0.97, 25.99], [-2.67, 4.69, 26.34], [-1.99, 0.98, 26.48], [-4.63, 4.73, 26.03], [-5.11, 4.49, 27.92], [-2.93, 1.73, 28.04], [-3.14, 3.74, 28.02], [-4.91, 1.12, 27.93], [-0.14, 0.71, 7.15], [-7.94, 4.9, 7.15], [-7.16, 0.98, 6.9], [-9.76, 4.63, 6.91], [-0.0, 3.69, 8.47], [-7.8, 1.91, 8.47], [-7.17, 3.76, 8.52], [-9.77, 1.84, 8.52], [-0.01, 0.92, 10.15], [-7.81, 4.68, 10.16], [-7.19, 0.95, 10.12], [-9.79, 4.65, 10.12], [-10.4, 3.73, 11.74], [-7.8, 1.87, 11.74], [-7.18, 3.73, 11.74], [-9.78, 1.87, 11.74], [-10.4, 0.93, 13.36], [-7.8, 4.66, 13.36], [-7.18, 0.93, 13.36], [-9.78, 4.66, 13.36], [-10.4, 3.73, 14.98], [-7.8, 1.87, 14.98], [-7.18, 3.73, 14.98], [-9.78, 1.87, 14.98], [-10.4, 0.93, 16.59], [-7.8, 4.66, 16.59], [-7.18, 0.93, 16.59], [-9.78, 4.66, 16.59], [-10.4, 3.73, 18.21], [-7.8, 1.87, 18.21], [-7.18, 3.73, 18.21], [-9.78, 1.87, 18.21], [-10.4, 0.93, 19.82], [-7.8, 4.66, 19.82], [-7.18, 0.93, 19.82], [-9.78, 4.66, 19.82], [-10.4, 3.73, 21.44], [-7.8, 1.87, 21.44], [-7.18, 3.73, 21.44], [-9.78, 1.87, 21.44], [-0.01, 0.94, 23.08], [-7.83, 4.68, 23.03], [-7.19, 0.94, 23.06], [-9.8, 4.67, 23.05], [-0.02, 3.74, 24.66], [-7.91, 1.9, 24.62], [-7.23, 3.73, 24.64], [-9.88, 1.85, 24.77], [-10.36, 0.98, 26.5], [-7.78, 4.71, 26.26], [-7.17, 0.97, 26.16], [-9.75, 4.68, 26.22], [-10.18, 3.99, 27.94], [-7.26, 1.89, 27.87], [-7.04, 3.84, 27.86], [-9.26, 1.29, 28.11], [-1.75, 3.77, 39.22], [-1.75, 0.08, 38.42], [-1.76, 2.04, 37.77], [-1.76, 0.36, 36.42], [-1.76, 2.3, 35.7], [-1.76, 4.24, 35.05], [-1.76, 2.53, 33.71], [-1.8, 4.47, 33.07], [-1.8, 0.82, 32.48], [-1.82, 4.67, 31.02], [-0.01, 3.92, 30.56], [-1.53, 2.85, 29.75], [-3.49, 0.97, 39.22], [-3.49, 2.88, 38.42], [-3.49, 4.83, 37.77], [-3.49, 3.16, 36.42], [-3.5, 5.1, 35.7], [-3.5, 1.44, 35.05], [-3.53, 5.37, 33.67], [-3.54, 1.74, 33.02], [-3.53, 3.64, 32.31], [-3.56, 1.86, 31.01], [-1.77, 1.05, 30.53], [-3.34, 0.08, 29.73], [-5.22, 3.77, 39.22], [-5.22, 0.08, 38.42], [-5.22, 2.04, 37.77], [-5.23, 0.36, 36.42], [-5.23, 2.3, 35.7], [-5.23, 4.24, 35.05], [-5.25, 2.6, 33.65], [-5.25, 4.56, 32.94], [-5.23, 0.86, 32.24], [-5.2, 4.63, 30.93], [-3.41, 3.73, 30.05], [-5.19, 2.92, 29.59], [-6.95, 0.97, 39.22], [-6.96, 2.88, 38.42], [-6.96, 4.83, 37.77], [-6.96, 3.16, 36.42], [-6.97, 5.1, 35.7], [-6.97, 1.44, 35.05], [-6.93, 5.41, 33.65], [-6.94, 1.76, 32.94], [-6.96, 3.67, 32.24], [-6.95, 1.85, 30.92], [-5.21, 0.96, 29.94], [-7.01, 0.13, 29.5], [-8.69, 3.77, 39.22], [-8.69, 0.08, 38.42], [-8.69, 2.04, 37.77], [-8.69, 0.36, 36.42], [-8.7, 2.3, 35.7], [-8.7, 4.24, 35.05], [-8.66, 2.58, 33.67], [-8.64, 4.56, 33.02], [-8.66, 0.86, 32.3], [-8.62, 4.76, 30.92], [-6.93, 3.79, 30.03], [-8.77, 3.03, 29.76], [-0.02, 0.97, 39.22], [-0.02, 2.88, 38.42], [-0.02, 4.83, 37.77], [-0.02, 3.16, 36.42], [-0.03, 5.1, 35.7], [-0.03, 1.44, 35.05], [-0.03, 5.33, 33.71], [0.02, 1.67, 33.06], [0.0, 3.6, 32.53], [0.03, 1.91, 31.0], [-8.75, 1.06, 30.0], [-0.21, 0.07, 29.73]], "largest_force_eV_per_A": 0.071}, "notes_on_the_results": {"warnings": ["The Fermi level has reached r²SCAN's own conduction band, whose carriers hold it back, so the barriers are less sure. The edges are read just behind the relaxed atoms.", "A negative barrier's size isn't reliable, since the edges were corrected after the charge had settled, and the k-mesh misses the band's extremum. It means that there is little or no barrier, and that the other is about the gap.", "The crystals have begun to react or mix, and the values include that. These atoms have lost at least half of their shortest bonds to their own crystal, and are bonded to the other: 1 Zn of ZnO (from O to Hf)."]}, "run_times": ["structure search with the learned potential PET-MAD and D3 (184 atoms): 524 s on 16 vCPUs (AMD EPYC).", "r²SCAN+rVV10 potentials and edges of a bulk crystal in our DFT code (4 atoms): 4 s on 16 vCPUs (AMD EPYC).", "HSE06 band edges of a bulk crystal in our DFT code (4 atoms): 13 s on 16 vCPUs (Intel Xeon).", "r²SCAN+rVV10 relaxation of a slab in our DFT code, 3 runs (72 to 184 atoms): 258 to 796 s each on 16 vCPUs (Intel Xeon).", "r²SCAN+rVV10 single point of a slab in our DFT code, 3 runs (72 to 184 atoms): 61 to 497 s each on 16 vCPUs (Intel Xeon)."]}